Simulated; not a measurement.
{"material": "I4/mmm Ca₄P₂O(001) on Pnma MgB₄(101)", "family": "junctions of semiconductors and insulators", "design": {"substrate": "MgB4", "film": "Ca4P2O", "fit": 1}, "method": "One abrupt interface between two stoichiometric slabs in vacuum, at 0 K, with the film strained to the substrate. Indices are on the axes of each space group's standard setting. Each crystal was relaxed beforehand in r²SCAN+rVV10 in VASP. The learned potential PET-MAD ranked its faces and endings, and with D3 chose the arrangement, and but for magnetic metals and some other magnets set the film's thinning and inner displacements and each slab's far face, which DFT holds as they are. r²SCAN+rVV10 in our DFT code (PAW, 480 eV, dipole correction) relaxed up to 6 Å on each side of the interface, and the same atoms of each slab alone, for up to three pairs of endings. The values are those of the pair with the highest work of separation less the cost of its two cuts, which is the potential's less what the bare slabs gain in DFT. Band edges are those of the unstrained bulk crystals in HSE06, plus any spin–orbit shift from r²SCAN in VASP, lined up by the atoms' potentials in each slab's middle, and followed to the interface along any field there.", "check_against_measurements": {"summary": "The valence offsets were compared with published measurements on 103 pairs, whatever face was measured, and the conduction offsets on 40, many of them derived from measured gaps. They were 0.91 and 0.93 eV off (root mean square). Half of the valence offsets were within 0.38 eV, but 19 missed by over 1 eV, and the worst by 3.9 eV. Sorted afterwards, those with a face that is said to be made neutral by a partly filled plane, or with a warning of a field, did no better than predicting no change, and those with a gap of over 6 eV were about 1.2 eV off. The work and the dipole are unchecked. About a fifth of the library was added after this comparison: most of its magnets, ordered alloys and semimetals, every crystal of over 24 atoms, and those with Pr, Nd or a noble gas.", "properties": {"valence offset": {"bar": "missed, with a mean error in a change of 0.92 eV, against a bar of 0.35 and 1.76 for predicting no change", "least_change_taken_as_resolved": "0.95 eV"}, "conduction offset": {"bar": "missed, with a mean error in a change of 0.70 eV, against a bar of 0.35 and 1.42 for predicting no change", "least_change_taken_as_resolved": "0.95 eV"}}}, "known_limit": "Our DFT code often warns that a k-mesh, which is shifted off Γ, lacks the crystal's symmetry. For 107 bulk crystals with that warning, the HSE06 gaps were within 0.1 eV of VASP's. Its effect on the slabs is untested.", "warnings": ["Nothing tests how far the two crystals would react in time, or whether this interface could be grown. Other faces, endings or oxygen contents can give very different values."], "caution": "Some of these results are doubtful; see the notes after them.", "substrate": {"formula": "MgB4", "space_group": "Pnma", "lattice_lengths_A": [5.467, 4.377, 7.393], "face": "(101)", "cells_in_the_ending": 1, "outer_planes_before_relaxing": "MgB, Mg at 0.5 Å, B₃ at 1.0 Å, B₄ at 1.5 Å", "on_the_relaxed_bare_face": "each element's outermost atom lies at a depth of 0.0 Å for Mg and 0.2 Å for B", "hse06_gap_eV": 0.67, "r2scan_rvv10_gap_without_spin_orbit_coupling_eV": 0.44, "spin_orbit_coupling_included": false, "bare_ionisation_energy_eV": 2.86, "bare_electron_affinity_eV": 2.18}, "film": {"formula": "Ca4P2O", "space_group": "I4/mmm", "lattice_lengths_A": [4.483, 4.483, 15.008], "face": "(001)", "cells_in_the_ending": 1, "outer_planes_before_relaxing": "Ca, P at 0.6 Å, Ca₂O at 2.6 Å", "on_the_relaxed_bare_face": "each element's outermost atom lies at a depth of 0.0 Å for Ca, 0.4 Å for P and 2.5 Å for O", "note": "The lattice lengths are the unstrained crystal's, and the bare levels the strained film's.", "hse06_gap_eV": 2.04, "r2scan_rvv10_gap_without_spin_orbit_coupling_eV": 1.58, "spin_orbit_coupling_included": false, "bare_ionisation_energy_eV": 3.97, "bare_electron_affinity_eV": 1.93}, "fit": "2 cells of Ca₄P₂O(001) on 1 of MgB₄(101), with [010] along [010], in 40.2 Å² and 142 atoms; the film is strained by +2.6% and −2.4% in the plane and +0.1% along its normal", "values": {"valence_offset_eV": -1.91, "conduction_offset_eV": -0.55, "work_of_separation_J_per_m2": 2.01, "shortest_distance_across_A": 2.08, "interface_dipole_eV": -0.8, "alignment": "staggered (type II), with the lower conduction edge in Ca₄P₂O and the higher valence edge in MgB₄"}, "standard_errors": {"valence_offset_eV": 0.2, "conduction_offset_eV": 0.2, "interface_dipole_eV": 0.2}, "definitions": {"valence_offset_eV": "The film's valence edge less the substrate's.", "conduction_offset_eV": "The film's conduction edge less the substrate's.", "work_of_separation_J_per_m2": "The energy to part the interface into two relaxed slabs, with the film still strained.", "shortest_distance_across_A": "The shortest distance between an atom of the substrate and one of the film.", "interface_dipole_eV": "How far joining raises the film's levels against the substrate's, from where a common vacuum level puts them.", "standard_errors": "Rough allowances for tied endings, a field in a slab, charge in r²SCAN's bands or a semimetal's gap on the k-mesh. They aren't statistical, and leave out the method's own error."}, "search": ["the learned potential PET-MAD, with D3's dispersion, relaxed 32 placings, and has a work of separation of 2.04 J/m² for this one", "MgB₄ ends, before relaxing and in one cell of its face, in MgB, Mg at 0.5 Å, B₃ at 1.0 Å, B₄ at 1.5 Å", "Ca₄P₂O ends, before relaxing and in one cell of its face, in Ca, P at 0.6 Å, Ca₂O at 2.6 Å"], "other_endings": [], "bonding": "shortest distance across 2.08 Å (P–B, the film's atom first); contacts within 1.17 times their covalent radii and 0.7 Å of both atoms' shortest: P–B 2.5 per nm² at 2.08 Å, Ca–B 12.4 per nm² at 2.50–2.96 Å, P–Mg 2.5 per nm² at 2.62 Å, Ca–Mg 9.9 per nm² at 2.95–3.41 Å", "structure": {"cell_A": [[4.377, 0.0, 0.0], [0.0, 9.195, 0.0], [0.0, 0.0, 56.0]], "symbols": "B Mg Mg B B B B B B B B B B B B B B Mg Mg B B Mg Mg B B B B B B B B B B B B B B Mg Mg B B Mg Mg B B B B B B B B B B B B B B Mg Mg B B Mg Mg B B B B B B B B B B B B B B Mg Mg B B Mg Mg B B B B B B B B B B B B B B Mg Mg B Ca P Ca Ca O P Ca Ca P Ca Ca O P Ca Ca P Ca Ca O P Ca Ca P Ca Ca O P Ca Ca P Ca Ca O P Ca Ca P Ca Ca O P Ca", "substrate_atoms": 100, "positions_from_the_learned_potential_A": [[1.1, 1.34, 6.74], [3.28, 8.07, 6.76], [1.05, 3.66, 6.65], [3.28, 4.79, 7.43], [4.1, 0.98, 7.47], [2.47, 0.98, 7.47], [1.09, 7.32, 7.68], [1.09, 9.06, 7.9], [4.12, 6.3, 7.97], [2.43, 6.3, 7.96], [0.25, 4.69, 8.63], [1.93, 4.69, 8.62], [3.28, 1.93, 8.8], [3.28, 3.66, 8.86], [0.26, 0.79, 9.22], [1.94, 0.79, 9.22], [1.09, 6.2, 9.19], [3.28, 7.73, 9.79], [1.1, 2.89, 10.07], [3.28, 0.85, 10.25], [1.09, 6.79, 10.84], [3.29, 4.77, 10.94], [1.09, 9.09, 11.35], [3.28, 1.47, 11.86], [4.12, 6.84, 11.88], [2.44, 6.84, 11.88], [1.09, 4.0, 12.19], [1.09, 5.73, 12.32], [4.12, 2.99, 12.43], [2.44, 2.99, 12.43], [0.25, 1.38, 13.06], [1.93, 1.38, 13.06], [3.28, 7.83, 13.16], [3.28, 0.37, 13.3], [0.25, 6.72, 13.61], [1.93, 6.72, 13.61], [1.09, 2.89, 13.62], [3.28, 4.47, 14.14], [1.09, 8.78, 14.53], [3.28, 6.78, 14.64], [1.09, 3.53, 15.24], [3.28, 1.53, 15.36], [1.09, 5.84, 15.75], [3.28, 7.42, 16.26], [4.12, 3.59, 16.28], [2.44, 3.59, 16.28], [1.09, 0.75, 16.58], [1.09, 2.48, 16.72], [4.12, 8.93, 16.83], [2.44, 8.93, 16.83], [0.25, 7.32, 17.45], [1.93, 7.32, 17.45], [3.28, 4.58, 17.56], [3.28, 6.31, 17.7], [0.25, 3.47, 18.0], [1.93, 3.47, 18.0], [1.09, 8.84, 18.02], [3.28, 1.22, 18.53], [1.09, 5.53, 18.92], [3.28, 3.53, 19.04], [1.09, 0.28, 19.64], [3.28, 7.47, 19.75], [1.09, 2.58, 20.14], [3.28, 4.17, 20.66], [4.12, 0.34, 20.67], [2.44, 0.34, 20.67], [1.09, 6.69, 20.98], [1.09, 8.43, 21.12], [4.12, 5.68, 21.22], [2.44, 5.68, 21.22], [0.25, 4.07, 21.85], [1.93, 4.07, 21.85], [3.28, 1.33, 21.96], [3.28, 3.06, 22.09], [0.25, 0.22, 22.4], [1.93, 0.22, 22.4], [1.09, 5.58, 22.42], [3.29, 7.17, 22.93], [1.1, 2.28, 23.32], [3.28, 0.28, 23.45], [1.09, 6.22, 24.04], [3.29, 4.21, 24.15], [1.1, 8.54, 24.55], [3.28, 0.91, 25.08], [4.12, 6.27, 25.08], [2.44, 6.27, 25.08], [1.09, 3.42, 25.35], [1.09, 5.15, 25.51], [4.12, 2.42, 25.6], [2.44, 2.42, 25.6], [0.26, 0.81, 26.33], [1.93, 0.81, 26.33], [3.28, 7.26, 26.35], [3.28, 9.0, 26.57], [0.26, 6.09, 26.81], [1.93, 6.09, 26.8], [1.09, 2.37, 26.78], [3.28, 3.66, 27.43], [1.1, 8.09, 27.64], [3.28, 6.17, 27.82], [1.09, 0.79, 49.35], [3.27, 7.67, 48.9], [3.28, 0.78, 46.82], [1.09, 7.68, 46.85], [1.09, 0.78, 46.89], [3.28, 7.68, 44.77], [1.09, 5.38, 44.21], [3.28, 7.68, 41.91], [1.09, 0.78, 41.35], [1.09, 7.68, 39.3], [3.28, 0.78, 39.3], [3.28, 7.68, 39.3], [1.09, 0.78, 37.26], [3.28, 7.68, 36.7], [1.09, 0.78, 34.39], [3.28, 7.68, 33.83], [3.28, 0.79, 31.82], [1.09, 7.66, 31.65], [1.09, 0.78, 31.65], [3.27, 7.33, 29.54], [1.09, 5.16, 29.25], [1.09, 5.38, 49.35], [3.27, 3.07, 48.9], [3.28, 5.38, 46.82], [1.09, 3.08, 46.85], [1.09, 5.38, 46.89], [3.28, 3.08, 44.77], [1.09, 0.78, 44.21], [3.28, 3.08, 41.91], [1.09, 5.38, 41.35], [1.09, 3.08, 39.3], [3.28, 5.38, 39.3], [3.28, 3.08, 39.3], [1.09, 5.38, 37.26], [3.28, 3.08, 36.7], [1.09, 5.38, 34.39], [3.28, 3.08, 33.83], [3.28, 5.39, 31.87], [1.09, 3.1, 31.95], [1.09, 5.37, 31.89], [3.28, 3.12, 29.96], [1.09, 1.41, 29.16]], "relaxed_positions_A": [[1.1, 1.34, 6.74], [3.28, 8.07, 6.76], [1.05, 3.66, 6.65], [3.28, 4.79, 7.43], [4.1, 0.98, 7.47], [2.47, 0.98, 7.47], [1.09, 7.32, 7.68], [1.09, 9.06, 7.9], [4.12, 6.3, 7.97], [2.43, 6.3, 7.96], [0.25, 4.69, 8.63], [1.93, 4.69, 8.62], [3.28, 1.93, 8.8], [3.28, 3.66, 8.86], [0.26, 0.79, 9.22], [1.94, 0.79, 9.22], [1.09, 6.2, 9.19], [3.28, 7.73, 9.79], [1.1, 2.89, 10.07], [3.28, 0.85, 10.25], [1.09, 6.79, 10.84], [3.29, 4.77, 10.94], [1.09, 9.09, 11.35], [3.28, 1.47, 11.86], [4.12, 6.84, 11.88], [2.44, 6.84, 11.88], [1.09, 4.0, 12.19], [1.09, 5.73, 12.32], [4.12, 2.99, 12.43], [2.44, 2.99, 12.43], [0.25, 1.38, 13.06], [1.93, 1.38, 13.06], [3.28, 7.83, 13.16], [3.28, 0.37, 13.3], [0.25, 6.72, 13.61], [1.93, 6.72, 13.61], [1.09, 2.89, 13.62], [3.28, 4.47, 14.14], [1.09, 8.78, 14.53], [3.28, 6.78, 14.64], [1.09, 3.53, 15.24], [3.28, 1.53, 15.36], [1.09, 5.84, 15.75], [3.28, 7.42, 16.26], [4.12, 3.59, 16.28], [2.44, 3.59, 16.28], [1.09, 0.75, 16.58], [1.09, 2.48, 16.72], [4.12, 8.93, 16.83], [2.44, 8.93, 16.83], [0.25, 7.32, 17.45], [1.93, 7.32, 17.45], [3.28, 4.58, 17.56], [3.28, 6.31, 17.7], [0.25, 3.47, 18.0], [1.93, 3.47, 18.0], [1.09, 8.84, 18.02], [3.28, 1.22, 18.53], [1.09, 5.53, 18.92], [3.28, 3.53, 19.04], [1.09, 0.28, 19.64], [3.28, 7.47, 19.75], [1.09, 2.58, 20.14], [3.28, 4.17, 20.66], [4.12, 0.34, 20.67], [2.44, 0.34, 20.67], [1.09, 6.69, 20.98], [1.09, 8.43, 21.12], [4.12, 5.68, 21.22], [2.44, 5.68, 21.22], [0.25, 4.07, 21.85], [1.93, 4.07, 21.85], [3.28, 1.33, 21.96], [3.28, 3.06, 22.09], [0.25, 0.22, 22.4], [1.93, 0.22, 22.4], [1.09, 5.58, 22.42], [3.28, 7.15, 22.94], [1.09, 2.29, 23.28], [3.28, 0.26, 23.45], [1.09, 6.23, 24.04], [3.28, 4.19, 24.17], [1.09, 8.56, 24.52], [3.28, 0.87, 25.1], [4.12, 6.27, 25.08], [2.44, 6.27, 25.08], [1.09, 3.41, 25.31], [1.09, 5.14, 25.49], [4.12, 2.41, 25.59], [2.44, 2.41, 25.59], [0.26, 0.81, 26.3], [1.93, 0.81, 26.3], [3.28, 7.23, 26.38], [3.28, 9.0, 26.6], [0.26, 6.09, 26.8], [1.93, 6.08, 26.8], [1.09, 2.4, 26.77], [3.28, 3.62, 27.45], [1.1, 8.09, 27.57], [3.28, 6.14, 27.83], [1.09, 0.69, 49.4], [3.27, 7.57, 48.95], [3.28, 0.68, 46.88], [1.09, 7.58, 46.9], [1.09, 0.68, 46.94], [3.28, 7.58, 44.83], [1.09, 5.28, 44.27], [3.28, 7.58, 41.96], [1.09, 0.68, 41.4], [1.09, 7.58, 39.36], [3.28, 0.68, 39.36], [3.28, 7.58, 39.36], [1.09, 0.68, 37.31], [3.28, 7.58, 36.75], [1.09, 0.68, 34.44], [3.28, 7.58, 33.88], [3.28, 0.7, 31.8], [1.09, 7.57, 31.74], [1.09, 0.67, 31.9], [3.28, 7.23, 29.6], [1.09, 5.12, 29.24], [1.09, 5.29, 49.4], [3.27, 2.98, 48.95], [3.28, 5.28, 46.88], [1.09, 2.98, 46.9], [1.09, 5.28, 46.94], [3.28, 2.98, 44.83], [1.09, 0.68, 44.27], [3.28, 2.98, 41.96], [1.09, 5.28, 41.4], [1.09, 2.98, 39.36], [3.28, 5.28, 39.36], [3.28, 2.98, 39.36], [1.09, 5.28, 37.31], [3.28, 2.98, 36.75], [1.09, 5.28, 34.44], [3.28, 2.98, 33.88], [3.28, 5.27, 31.91], [1.09, 3.0, 32.0], [1.09, 5.29, 32.0], [3.28, 3.04, 30.01], [1.09, 1.43, 29.07]], "largest_force_eV_per_A": 0.055}, "notes_on_the_results": {"warnings": ["In r²SCAN's narrower gaps the two crystals' bands overlap, so charge that passes between them may make the offsets too small."]}, "run_times": ["structure search with the learned potential PET-MAD and D3 (142 atoms): 244 s on 16 vCPUs (AMD EPYC).", "r²SCAN+rVV10 potentials and edges of a bulk crystal in our DFT code, 2 runs (7 to 20 atoms): 4 to 5 s each on 16 vCPUs (AMD EPYC).", "HSE06 band edges of a bulk crystal in our DFT code, 2 runs (7 to 20 atoms): 6 s each on 16 vCPUs (AMD EPYC).", "r²SCAN+rVV10 relaxation of a slab in our DFT code, 3 runs (42 to 142 atoms): 21 to 279 s each on 16 vCPUs (AMD EPYC, Intel Xeon).", "r²SCAN+rVV10 single point of a slab in our DFT code, 3 runs (42 to 142 atoms): 32 to 228 s each on 16 vCPUs (Intel Xeon)."]}